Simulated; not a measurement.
{"formula": "Ca2Pd7InP3", "space_group": "I-4m2", "property": "orbital make-up of the electronic states", "method": {"name": "r²SCAN, with Löwdin's projections of the states", "program": "our DFT code", "known_error": "In our tests on 61 crystals, our DFT code and VASP agreed within 0.05 eV on a centre and 1 point on a share nine times in ten, but another choice of orbitals often changes a share by 10 to 60% of itself, and typically moves a centre by 0.1 eV, or by 0.3 for an early metal's d and 0.7 for a metal's p."}, "notes": ["Our DFT code projects the states on free atoms' orbitals, made orthogonal by Löwdin's method, and our own script averages over energy, so counts and shares are approximate.", "A shell's centre is the mean energy of the middle 80% of its filled states, over all its element's atoms, and its marks are the means around their 10% and 90% points. Its count includes its share of the bonds, so a formally empty shell has one too.", "Energies are from the Fermi level, and states are counted down to −12 eV, or −17 for In 5s, In 5p and P 3p. A shell may have gaps between its marks, so its centre is a mean and needn't be a level. Weight in a distant band can pull a mark far out, and the centre too.", "Densities of states are of both spins, and are converged to about 5%, except beside narrow peaks and in dips. Those at the Fermi level are averaged over about 0.1 eV, so beside a steep edge they take in its tail.", "The rest of the states lies in shells that aren't named, such as most elements' outer s, or in no orbital, as between the atoms. Most metals' empty p shells aren't projected on, so their neighbours' counts and shares take in part of that weight.", "The empty d shell of Ca is projected on for the shares, and not for the counts.", "The d shell of Ca is wide enough to take in part of the neighbours' states, so its weight at the Fermi level can be too high.", "These states are calculated without spin–orbit coupling, which would split In 5p."], "values": {"filled_shells": {"Pd 4d": {"electrons_per_atom": 9.3, "centre_eV": -3.39, "lower_mark_eV": -5.5, "upper_mark_eV": -1.7}, "In 5s": {"electrons_per_atom": 1.2, "centre_eV": -6.02, "lower_mark_eV": -7.9, "upper_mark_eV": -1.1}, "In 5p": {"electrons_per_atom": 2.0, "centre_eV": -3.81, "lower_mark_eV": -6.0, "upper_mark_eV": -1.1}, "P 3p": {"electrons_per_atom": 4.0, "centre_eV": -4.01, "lower_mark_eV": -6.1, "upper_mark_eV": -0.6}}, "states_at_the_fermi_level_per_eV_per_atom": 0.41, "mean_states_per_eV_per_atom_in_ranges_from_the_fermi_level": {"−1.5 to 0 eV": 0.48, "−0.3 to 0 eV": 0.39, "0 to 0.3 eV": 0.37, "0 to 1.5 eV": 0.33}, "shares_at_the_fermi_level_percent": {"Pd 4d": 44, "P 3p": 28, "Ca 3d": 8, "In 5p": 7, "In 5s": 1, "the rest": 12}, "states_at_the_fermi_level_per_eV_per_atom_of_its_element": {"Ca 3d": 0.2, "Pd 4d": 0.33, "In 5s": 0.043, "In 5p": 0.37, "P 3p": 0.49}}, "structure": {"cell": {"a": 4.109, "c": 26.459}, "sites": [["Ca", "4e", 0, 0, 0.3344], ["Pd", "2a", 0, 0, 0], ["Pd", "4e", 0, 0, 0.21], ["Pd", "4f", 0, 0.5, 0.0739], ["Pd", "4f", 0, 0.5, 0.5753], ["In", "2b", 0, 0, 0.5], ["P", "2c", 0, 0.5, 0.25], ["P", "4e", 0, 0, 0.122]], "relaxed_in": "r²SCAN", "starting_structure": "a guess, made by putting other elements into a structure that a learned potential had relaxed, and scaling its cell"}, "ground_state": {"method": "r²SCAN", "program": "our DFT code", "energy_above_hull_meV_per_atom": 0, "magnetic_order": "none"}, "notes_on_the_results": {"notes": ["Within 1.5 eV of the Fermi level the density of states, per eV and atom and averaged over about 0.1 eV, is highest (0.97) at the lower end of that range. Within 1.5 eV of the Fermi level it is lowest (0.25) at +1.40 eV."]}, "run_times": {"this_property": ["Our DFT code, r²SCAN single point with density of states, 2 runs (13 atoms, 9×9×9 k-mesh, 16×16×16 k-mesh for the density of states): 1.8 min each on 16 vCPUs (AMD EPYC).", "Of these, the runs added for the analysis of the shells (methods run: r²SCAN) used 28 vCPU-minutes.", "Of these, the runs added for the analysis of the Fermi level (methods run: r²SCAN) used 29 vCPU-minutes.", "A calculation may also rest on runs that weren't added for it."]}}